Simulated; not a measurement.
{"formula": "Ca3Au4Zn4", "space_group": "Immm", "property": "Bader charges", "method": {"name": "r²SCAN, with Bader's analysis of the density", "program": "our DFT code", "known_error": "In our tests on over 100 crystals, our DFT code's and VASP's mean charges of an element differed by 0.01 e in the median, and by about 0.3 e at most, in perchlorates, where our DFT code's match a calculation with all the electrons."}, "notes": ["Sites are numbered by element in the order of the structure's list, and are given only where an element's atoms differ by 0.05 e or more.", "A Bader charge is not an oxidation state: in a salt it's usually smaller, and in an alloy it also counts how the atoms share the space.", "Our own script averages the atoms' charges, and gives any maximum of the density on a bond between two like atoms of a non-metal or metalloid to those atoms.", "Electrons between the atoms, as in an electride, count as an atom's unless the density has a maximum there.", "The values leave out spin–orbit coupling."], "caution": "The crystal's structure or ground state is in some doubt; see the notes after the results.", "values": {"mean_charges_e": {"Ca": 1.43, "Au": -1.24, "Zn": 0.17}, "charges_of_unlike_sites_e": {"Au1": -1.28, "Au2": -1.21}, "mean_basin_volumes_Å3": {"Ca": 13.9, "Au": 29.4, "Zn": 16.3}}, "structure": {"cell": {"a": 4.293, "b": 7.285, "c": 14.35}, "sites": [["Ca", "2a", 0, 0, 0], ["Ca", "4j", 0.5, 0, 0.3726], ["Au", "4h", 0, 0.1964, 0.5], ["Au", "4i", 0, 0, 0.2189], ["Zn", "8l", 0, 0.3104, 0.3271]], "relaxed_in": "r²SCAN", "starting_structure": "a guess, made by putting other elements into another crystal's structure, and relaxing or resizing it with learned potentials"}, "ground_state": {"method": "r²SCAN", "program": "our DFT code", "energy_above_hull_meV_per_atom": 0, "magnetic_order": "none"}, "notes_on_the_results": {"notes": ["The remaining notes are on the crystal's structure and ground state.", "Learned potentials relaxed some other structures of this formula and put them higher, and DFT didn't calculate them, so one may still be lower."]}, "run_times": {"this_property": ["Our DFT code, r²SCAN single point with Bader charges (11 atoms, 432 k-points): 41 s on 4 vCPUs (AMD EPYC)."]}}